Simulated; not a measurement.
{"series": "Thermal ALD on Pt(111) with Zn(C2H5)2", "what_changes": "the metal's precursor", "about": "These values are gathered from the members' own records, and the series may have further members that aren't given here. A pair of members is compared in the methods that have both. The methods disagree on it if two put it in opposite orders, each by more than any stated margin, and it's otherwise too close to tell if one is within that margin. Signs are counted likewise. A percentage is null where the mean size is within the margin. Agreement between methods doesn't show that they're right.", "quantities": [{"quantity": "the width of the film's window of self-limited growth up to 400 °C, in K (25 for each temperature in it)", "methods_and_checks": ["Our own mean-field simulations of thermal ALD on one face of the film, every 25 °C from 50 to 650 °C, with rate constants from plane-wave DFT: rev-vdW-DF2's structures and vibrations, and each functional's single points. Doses are 10 Pa of the precursor for 2 s and 100 Pa of each co-reactant for 10 s. optB88-vdW is close kin to rev-vdW-DF2, and RPBE has no dispersion, which can give a molecule a false barrier to landing. The model has only the film's own surface and buries free carbon only where a quantity says so, so it can miss the decomposition that ends a real window. It assumes that by-products never return, so that an uphill cycle can run, that a dose of Si or B limits itself, and that just one layer of a compound film can react in a cycle, and mixes freely. It also assumes that H and a co-reactant's own species don't crowd the precursor's, though in DFT's layers they do. Many windows rest on that, so a note gives rev-vdW-DF2's value with shared crowding where it differs. Each cycle has its own list of steps, whose choice can change a carbon-bearing precursor's growth hundreds of times, and decide whether there is any. A full layer can jam, since a step's products need their whole size in it, which can give a false lack of growth. Growth can be very sensitive to those sizes: making one residue 7% smaller cut one cycle's a hundredfold, and giving fragments that differ only in H their own sizes, in place of one, moved some onsets by over 200 K, in several functionals alike. Growth counts as the film's where it's near its composition, the precursor doesn't go on depositing with its residues, and no one foreign solid stays favoured, with over one atom a nm² of its foreign elements on the face, through all the doses (in unlimited growth, the precursor's) of the last cycle, or of most of the last ones where they swing. One usually is after some dose, so a real film may be impure. Growth doesn't count as self-limited where a longer dose of the precursor, or of a co-reactant with Al or Zn, was found to raise the deposit steeply, to several layers. All four functionals put every checked deposition from a halide, a carbonyl or RuO4 too far uphill, by about half of its enthalpy's mean size, so a lack of growth, or etching, may be false even where they agree. This model missed our pass mark against published processes (70% of each outcome right, and temperatures within 50 K, better than guessing their median and 75% in order). So did an earlier version, whose cases guided its changes. It ran at its own doses, on flat faces, and is fitted to no case, but wasn't built blind to any. Growth counted, self-limited or not, at any temperature that the paper tried, unless one foreign solid stayed favoured. The figures are rev-vdW-DF2's. Its new cases are too few for a pass. Of 6 processes that grew the metal, it grew it in 3, but all of those are just old cases with one more dose. In 6 that grew an oxide or a nitride, it grew no metal, but nothing else either. For 7 precursors, its temperatures of decomposition were a mean 219 K from the published ones (42% of the absolute temperature; +162 K with its sign), or 120 K (23%; +40 K) if their carbon can become graphite, against 85 K for guessing their median. Many of the published ones are only upper bounds, and one is disputed. On the old cases, which are no test of the changes, it grew the metal in 19 of the 24 that did (RPBE in 4, and rev-vdW-DF2 in 2 if every adsorbate crowds every other), and wrongly in 3 of the 11 that didn't. It was off by 78 K (16%; +58 K) in 18 lowest reported temperatures of growth, against 47 K for guessing, and by 267 K (50%; +255 K) in 8 of decomposition, or 126 K (24%; +37 K) with graphite, against 86 K. Temperatures outside 50 to 650 °C count as those ends, and without graphite 9 of the 15 precursors didn't decompose below 650 °C. Most of the processes that grew the metal burn the ligands of Ru, Rh or Ir, and none confirms the model's growth from a chloride, or of a silicide or an aluminide. The model also missed our pass mark on published processes for Co, Cu, Ni, Pt, W and four nitrides, with no silicide or aluminide among them. They were listed beforehand, but the model was then changed after runs on closely related cycles, and a few weren't calculated. In rev-vdW-DF2 it grew the metal in 13 of 15 that did (7 if every adsorbate crowds every other, and 4 in RPBE), though two of those were only a Cu precursor's own decomposition. The count stayed at 13 until more of nitrogen's steps were added, which made it 14, but that came after these results had been seen, so the gain is no test. It grew the metal in just 2 of 12 more that had been set aside as poorer tests. It grew a conducting nitride in 2 of 10 that did, and only from 450 °C. Of 28 that gave an oxide, another nitride or nothing, it wrongly grew the conductor in 11 (4 with that crowding), and nothing in 14. With O₂ or O₃ as the only co-reactant, all 12 processes of Co, Cu, Ni and W really gave oxides, but it gave the metal in 7. It was off by a mean 122 K (23% of the absolute temperature; +89 K with its sign) in 11 lowest reported temperatures of growth, most of all on the nitrides, against 79 K for guessing their median. In 11 temperatures of decomposition, many only bounds and none on Cu or Ni, it was off by 264 K (51%; +264 K), or 135 K (26%; +84 K) with graphite, against 66 K. Those figures count as 650 °C the 2 that didn't grow below that, and the 7 that didn't decompose (1 with graphite)."], "members": [{"member": "Pt(acac)2", "note": "The precursor's carbon has no sink in the model's main runs, so any that stays shuts the face, and limits the growth by assumption. A lack of deposition by the precursor alone, or a window's upper end, is therefore no sign that it's stable. In the other limit, if its carbon can also become graphite with no barrier, which may be too easy, the precursor alone first goes on depositing at 175 °C in rev-vdW-DF2. Only bare C atoms and chains become graphite, so any other fragments can jam the face, and delay that by over 100 K. Zn leaves as fast as its vapour pressure in the model allows at 75 °C in rev-vdW-DF2; 200 to 650 °C in r²SCAN+rVV10. That rate is an upper bound, and the pressure can be several powers of ten off, so any etching, onset or end of growth there is unsure.", "rev-vdW-DF2": 0.0, "r²SCAN+rVV10": 0.0, "optB88-vdW": 0.0, "RPBE": 0.0}, {"member": "PtF6", "note": "PtF4 or PtF5 or Zn or ZnF2 leaves as fast as its vapour pressure in the model allows at 50 to 75 and 275 to 350 °C in rev-vdW-DF2; 175 to 200 and 400 to 650 °C in r²SCAN+rVV10; 125 to 150 and 300 to 375 °C in optB88-vdW. That rate is an upper bound, and the pressure can be several powers of ten off, so any etching, onset or end of growth there is unsure. At 125 and 300 °C in optB88-vdW the cycles don't settle, but swing, and their mean is given. Such swings need the model's uniform layer, and may not be real. Near or below the simulated amounts of CHC*, DFT's layers rebuild the face or react, so their saturation is unsure, and a real face may go on reacting.", "rev-vdW-DF2": 0.0, "r²SCAN+rVV10": 0.0, "optB88-vdW": 0.0, "RPBE": 0.0}], "agreement": {"margin": 25.0, "all methods but RPBE": {"on_each_member's_sign": {"agree": 0, "disagree": 0, "too_close_to_tell": 2}, "on_each_pair's_order": {"agree": 0, "disagree": 0, "too_close_to_tell": 1}}, "all methods": {"on_each_member's_sign": {"agree": 0, "disagree": 0, "too_close_to_tell": 2}, "on_each_pair's_order": {"agree": 0, "disagree": 0, "too_close_to_tell": 1}}, "r²SCAN+rVV10 against rev-vdW-DF2": {"on_each_member's_sign": {"agree": 0, "disagree": 0, "too_close_to_tell": 2}, "on_each_pair's_order": {"agree": 0, "disagree": 0, "too_close_to_tell": 1}, "mean_difference": 0.0, "mean_absolute_difference_as_percent_of_the_mean_size": null, "mean_absolute_difference_in_changes_between_members_as_percent_of_their_mean_size": null}, "optB88-vdW against rev-vdW-DF2": {"on_each_member's_sign": {"agree": 0, "disagree": 0, "too_close_to_tell": 2}, "on_each_pair's_order": {"agree": 0, "disagree": 0, "too_close_to_tell": 1}, "mean_difference": 0.0, "mean_absolute_difference_as_percent_of_the_mean_size": null, "mean_absolute_difference_in_changes_between_members_as_percent_of_their_mean_size": null}, "RPBE against rev-vdW-DF2": {"on_each_member's_sign": {"agree": 0, "disagree": 0, "too_close_to_tell": 2}, "on_each_pair's_order": {"agree": 0, "disagree": 0, "too_close_to_tell": 1}, "mean_difference": 0.0, "mean_absolute_difference_as_percent_of_the_mean_size": null, "mean_absolute_difference_in_changes_between_members_as_percent_of_their_mean_size": null}}}]}